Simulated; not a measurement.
{"property": "how strain changes a point defect's energies", "host": "wurtzite AlN", "formula": "AlN", "defect": "Hf on a site of Al paired with Li on a site of Al", "symbol": "Hf_Al–Li_Al", "method": "Plane-wave PAW DFT, in a supercell of 300 sites with one k-point at Γ, Gaussian smearing of 0.01 eV and no symmetry, at 0 K and without vibrations, dispersion or spin–orbit coupling. Each charge starts from its own lowest site, structure and spin, which a search of many sites, rebonded shapes and random moves had found in r²SCAN and HSE06, without strain and with an older build. HSE06 relaxed the atoms to 0.005 eV/Å without strain, and to 0.01 at each strain of the series. DD-r²SCAN and r²SCAN each moved the atoms again, without strain. Each method has its own lattice and elastic constants, and its cutoff's middle is 510 eV in HSE06, 570 eV in DD-r²SCAN and 570 eV in r²SCAN. DD-r²SCAN is a dielectric-dependent global hybrid on r²SCAN, whose 23.6% of exact exchange is the inverse of r²SCAN's optical permittivity. G₀W₀ gives only the slope of the host's gap, on r²SCAN's orbitals and lattice and among 6×6×2 k-points, and warned that its gap or screening isn't converged. Each relaxed cell was searched for lower electronic states, with an open shell's net spin held. A strained one starts from the unstrained structure and magnetic order, so another form may come lower under strain. Dipoles come from the stress less the perfect supercell's, averaged over the defect's own symmetry. Charged formation energies have Kumagai and Oba's correction, with r²SCAN's static permittivity and its slope in the strain. Their dipoles take the band edge's own slope, in place of the program's estimated offset.", "known_error": "Against measurements, and as a share of their mean size, HSE06 missed the volumes of 12 dopants in Si, Ge, GaAs and diamond by 20% on average, the pressure shifts of 16 levels in Si, Ge, GaAs and InP by 19%, and the traceless dipoles of 6 defects in Si and diamond by 26%, with every clear sign right. Most of those levels' shifts are largely the band's own. No other host was checked, and so no oxide or nitride.", "definitions": "Strain and stress are positive in tension. The conventional cell's a lies along x and its b in the plane of x and y, and tensors are listed as xx, yy, zz, yz, xz and xy. The elastic dipole is minus the formation energy's slope in the strain, with the atoms' chemical potentials fixed. The relaxation volume is that energy's slope in the pressure, where 1 Å³ is 6.24 meV/GPa. It's the crystal's change of volume at a fixed number of sites. An atom's listed neighbours are only its nearest, and may leave out bonds that are over about a tenth longer. A charged defect's values depend on where its electrons go, and have the Fermi level tied to the valence band's top unless they name the conduction band. Where a strain splits either edge, dipoles and slopes take its mean, while the series takes the highest valence state and the lowest conduction one. Under biaxial strain the crystal is a film on the named plane with a free face, and under uniaxial stress a bar along the named direction with free sides, both by linear elasticity. Slopes are for the printed orientation under each equivalent plane or direction. The series takes at each sign the one that lowers the energy most, as if the defect could turn. Each charge is oriented and turned by itself, so the difference of two charges' printed slopes needn't be a level's. The values hold only for the printed form and its copies under the host's symmetry. Any form on an unlike site or along an unlike bond (basal instead of along c, or the reverse) wasn't strained, though it can lie close in energy and have slopes of the other sign.", "notes": [], "host_crystal": {"space_group": "P6_3mc", "a_b_c_Å": {"HSE06": [3.105, 3.105, 4.968], "DD-r²SCAN": [3.094, 3.094, 4.951], "r²SCAN": [3.107, 3.107, 4.979]}, "volume_per_atom_Å3": {"HSE06": 10.37, "DD-r²SCAN": 10.26, "r²SCAN": 10.41}, "bulk_modulus_GPa": {"HSE06": 212, "DD-r²SCAN": 220, "r²SCAN": 210}, "elastic_constants_in_HSE06_GPa": {"C11": 406, "C12": 140, "C13": 110, "C33": 381, "C44": 123, "C66": 133}, "band_gap_eV": {"HSE06": 5.62, "DD-r²SCAN": 6.79, "r²SCAN": 4.91}, "gap_under_pressure_meV_per_GPa": {"HSE06": 43.7, "DD-r²SCAN": 43.8, "r²SCAN": 42.1, "G₀W₀": 47.5}, "dipole_to_add_per_unit_charge_for_the_conduction_band_in_HSE06_eV": [12.2, 12.2, 4.4, 0.0, 0.0, 0.0]}, "states": [{"charge": 1, "net_spin_μB": 2, "structure_in_HSE06": {"point_group_within_0.04_Å": "m", "in_words": "One Li has 2 N at 1.93 to 1.98 Å and 2 N at 2.13 Å, and lies on a site of Al, which in the perfect crystal has 4 neighbours at a mean 1.89 Å. One Hf has 4 N at 1.99 to 2.09 Å, and lies 0.19 Å from a site of Al, which in the perfect crystal has 4 neighbours at a mean 1.89 Å. The largest moments, in μB, are 0.68 on N and 0.68 on N.", "nearest_atoms_Å": ["Li -0.75 0.43 -1.19", "Hf 0.75 -0.43 1.19", "N 0.88 -0.51 -1.61", "N -0.94 0.54 0.78", "N 2.48 0.54 0.74", "N 0.77 -2.41 0.74", "N 0.78 -0.45 3.28", "N -2.54 -0.57 -1.77", "N -0.78 2.49 -1.77"]}, "Bader_charges_and_volumes_in_HSE06": "Li +0.87 e and 3.0 Å³; Hf +2.39 e and 11.2 Å³; the perfect host's Al +2.48 e and 3.7 Å³; the perfect host's N -2.48 e and 17.0 Å³", "elastic_dipole_eV": {"HSE06": [15.3, 15.0, 14.0, 0.9, -1.5, -0.2], "DD-r²SCAN": [15.9, 15.7, 14.4, 0.9, -1.6, -0.2], "r²SCAN": [14.6, 14.3, 13.8, 0.9, -1.6, -0.3]}, "relaxation_volume_Å3": {"HSE06": 11.1, "DD-r²SCAN": 11.1, "r²SCAN": 10.8}, "relaxation_volume_with_the_Fermi_level_at_the_conduction_band_Å3": {"HSE06": 18.1, "DD-r²SCAN": 18.1, "r²SCAN": 17.6}, "slopes_of_the_formation_energy": {"meV_per_%_of_biaxial_strain": {"(0 0 1)": {"HSE06": -222, "DD-r²SCAN": -235, "r²SCAN": -213}}, "meV_per_%_of_strain_under_uniaxial_stress": {"[1 0 0], [0 1 0]": {"HSE06": -80, "DD-r²SCAN": -85, "r²SCAN": -78}, "[1 1 0]": {"HSE06": -76, "DD-r²SCAN": -81, "r²SCAN": -71}}}}, {"charge": 0, "net_spin_μB": 1, "structure_in_HSE06": {"point_group_within_0.04_Å": "1", "in_words": "One Li has 3 N at 1.91 to 2.01 Å and 1 N at 2.25 Å, and lies on a site of Al, which in the perfect crystal has 4 neighbours at a mean 1.89 Å. One Hf has 4 N at 1.97 to 2.10 Å, and lies 0.19 Å from a site of Al, which in the perfect crystal has 4 neighbours at a mean 1.89 Å. The largest moments, in μB, are 0.68 on N.", "nearest_atoms_Å": ["Li -0.73 0.50 -1.16", "Hf 0.73 -0.50 1.16", "N -0.81 2.32 -1.76", "N -0.95 0.46 0.83", "N 0.86 -0.58 -1.62", "N 2.46 0.48 0.71", "N 0.74 -2.49 0.72", "N 0.76 -0.51 3.26", "N -2.57 -0.63 -1.80"]}, "Bader_charges_and_volumes_in_HSE06": "Li +0.87 e and 2.9 Å³; Hf +2.38 e and 11.2 Å³", "elastic_dipole_eV": {"HSE06": [17.0, 18.6, 7.2, 0.2, -1.2, -0.4], "DD-r²SCAN": [17.7, 19.4, 7.3, 0.3, -1.3, -0.4], "r²SCAN": [16.2, 17.9, 7.3, 0.2, -1.2, -0.8]}, "relaxation_volume_Å3": {"HSE06": 10.4, "DD-r²SCAN": 10.4, "r²SCAN": 10.2}, "slopes_of_the_formation_energy": {"meV_per_%_of_biaxial_strain": {"(0 0 1)": {"HSE06": -315, "DD-r²SCAN": -330, "r²SCAN": -300}}, "meV_per_%_of_strain_under_uniaxial_stress": {"[1 0 0]": {"HSE06": -101, "DD-r²SCAN": -106, "r²SCAN": -96}, "[1 1 0]": {"HSE06": -112, "DD-r²SCAN": -119, "r²SCAN": -104}, "[0 1 0]": {"HSE06": -122, "DD-r²SCAN": -128, "r²SCAN": -121}}}}, {"charge": -1, "net_spin_μB": 0, "structure_in_HSE06": {"point_group_within_0.1_Å": "m", "in_words": "One Hf has 4 N at 1.95 to 2.12 Å, and lies 0.22 Å from a site of Al, which in the perfect crystal has 4 neighbours at a mean 1.89 Å. One Li has 4 N at 1.97 to 2.08 Å, and lies on a site of Al, which in the perfect crystal has 4 neighbours at a mean 1.89 Å.", "nearest_atoms_Å": ["Li 0.80 0.46 -1.16", "Hf -0.80 -0.46 1.16", "N 0.87 0.50 0.91", "N 2.40 -0.55 -1.72", "N 0.73 2.35 -1.72", "N -2.54 0.53 0.75", "N -0.81 -2.46 0.75", "N -0.94 -0.55 -1.57", "N -0.84 -0.48 3.28"]}, "Bader_charges_and_volumes_in_HSE06": "Hf +2.38 e and 11.2 Å³; Li +0.86 e and 2.8 Å³", "elastic_dipole_eV": {"HSE06": [21.0, 22.0, -1.5, 0.6, 1.1, -0.8], "DD-r²SCAN": [21.9, 22.8, -1.6, 0.6, 1.1, -0.8], "r²SCAN": [20.5, 21.5, -1.5, 0.6, 1.0, -0.8]}, "relaxation_volume_Å3": {"HSE06": 9.7, "DD-r²SCAN": 9.7, "r²SCAN": 9.6}, "relaxation_volume_with_the_Fermi_level_at_the_conduction_band_Å3": {"HSE06": 2.7, "DD-r²SCAN": 2.7, "r²SCAN": 2.8}, "slopes_of_the_formation_energy": {"meV_per_%_of_biaxial_strain": {"(0 0 1)": {"HSE06": -439, "DD-r²SCAN": -456, "r²SCAN": -428}}, "meV_per_%_of_strain_under_uniaxial_stress": {"[1 0 0], [1 1 0]": {"HSE06": -150, "DD-r²SCAN": -156, "r²SCAN": -147}, "[0 1 0]": {"HSE06": -168, "DD-r²SCAN": -175, "r²SCAN": -165}}}}], "levels": [{"transition": "(+1/0)", "above_the_valence_band_eV": {"HSE06": 0.7, "DD-r²SCAN": 1.24, "r²SCAN": 0.26}, "growth_of_its_distance_from_the_valence_band_meV_per_GPa": {"HSE06": -4, "DD-r²SCAN": -4, "r²SCAN": -4}, "growth_of_its_distance_from_the_conduction_band_meV_per_GPa": {"HSE06": 48, "DD-r²SCAN": 48, "r²SCAN": 46}}, {"transition": "(0/-1)", "above_the_valence_band_eV": {"HSE06": 1.27, "DD-r²SCAN": 1.83, "r²SCAN": 0.81}, "growth_of_its_distance_from_the_valence_band_meV_per_GPa": {"HSE06": -5, "DD-r²SCAN": -4, "r²SCAN": -4}, "growth_of_its_distance_from_the_conduction_band_meV_per_GPa": {"HSE06": 48, "DD-r²SCAN": 48, "r²SCAN": 46}}], "agreement_of_the_methods": "Each of the defect's volumes and slopes has 3 methods. Of the 19 that aren't close to zero, they agree on every sign, and their range is a median 6% of the largest size. They agree on the order of the charges' volumes.", "series_in_HSE06": {"hydrostatic_pressure": {"volume_change_%": [-1.5, 0.0, 1.5], "pressure_GPa": [3.27, 0.0, -3.08], "band_gap_eV": [5.761, 5.623, 5.485], "charge_+1": {"change_in_formation_energy_meV": [219, 0, -222], "the_same_at_the_conduction_band_meV": [357, 0, -359], "mean_distance_from_Li_to_its_4_nearest_N_Å": [2.025, 2.046, 2.066], "mean_distance_from_Hf_to_its_4_nearest_N_Å": [2.031, 2.036, 2.041]}, "charge_0": {"change_in_formation_energy_meV": [206, 0, -208], "mean_distance_from_Li_to_its_3_nearest_N_Å": [1.95, 1.965, 1.98], "mean_distance_from_Hf_to_its_4_nearest_N_Å": [2.029, 2.034, 2.039]}, "charge_-1": {"change_in_formation_energy_meV": [190, 0, -194], "mean_distance_from_Hf_to_its_4_nearest_N_Å": [2.032, 2.037, 2.042], "mean_distance_from_Li_to_its_4_nearest_N_Å": [2.001, 2.02, 2.04]}, "(+1/0)_above_the_valence_band_eV": [0.69, 0.704, 0.717], "(0/-1)_above_the_valence_band_eV": [1.258, 1.274, 1.288]}, "biaxial_strain_on_(0 0 1)": {"strain_%": [-2.0, -1.0, 0.0, 1.0, 2.0], "stress_GPa": [-10.51, -5.05, 0.0, 4.65, 8.92], "volume_change_per_unit_strain": 1.42, "band_gap_eV": [6.014, 5.84, 5.623, 5.405, 5.189], "rise_of_the_valence_top_beyond_its_mean_slope_meV": [28, -2, 0, -4, -15], "charge_+1": {"change_in_formation_energy_meV": [400, 203, 0, -239, -507], "the_same_at_the_conduction_band_meV": [792, 420, 0, -457, -941], "mean_distance_from_Li_to_its_4_nearest_N_Å": [2.002, 2.023, 2.046, 2.068, 2.092], "mean_distance_from_Hf_to_its_4_nearest_N_Å": [2.014, 2.024, 2.036, 2.048, 2.06]}, "charge_0": {"change_in_formation_energy_meV": [573, 302, 0, -326, -668], "mean_distance_from_Li_to_its_3_nearest_N_Å": [1.931, 1.948, 1.965, 1.982, 2.001], "mean_distance_from_Hf_to_its_4_nearest_N_Å": [2.012, 2.022, 2.034, 2.046, 2.058]}, "charge_-1": {"change_in_formation_energy_meV": [810, 432, 0, -442, -888], "mean_distance_from_Hf_to_its_4_nearest_N_Å": [2.013, 2.025, 2.037, 2.049, 2.062], "mean_distance_from_Li_to_its_4_nearest_N_Å": [1.98, 2.0, 2.02, 2.041, 2.063]}, "(+1/0)_above_the_valence_band_eV": [0.877, 0.803, 0.704, 0.617, 0.542], "(0/-1)_above_the_valence_band_eV": [1.511, 1.404, 1.274, 1.157, 1.054]}, "uniaxial_stress_along_[1 0 0]_unless_another_is_named": {"strain_%": [-1.0, 0.0, 1.0], "stress_GPa": [-3.53, 0.0, 3.35], "volume_change_per_unit_strain": 0.51, "band_gap_eV": [5.698, 5.623, 5.544], "charge_+1": {"direction": ["[1 1 0]", null, "[1 0 0]"], "change_in_formation_energy_meV": [67, 0, -88], "the_same_at_the_conduction_band_meV": [143, 0, -167], "mean_distance_from_Li_to_its_4_nearest_N_Å": [2.036, 2.046, 2.053], "mean_distance_from_Hf_to_its_4_nearest_N_Å": [2.032, 2.036, 2.04]}, "charge_0": {"direction": ["[1 0 0]", null, "[0 1 0]"], "change_in_formation_energy_meV": [93, 0, -126], "mean_distance_from_Li_to_its_3_nearest_N_Å": [1.959, 1.965, 1.972], "mean_distance_from_Hf_to_its_4_nearest_N_Å": [2.03, 2.034, 2.038]}, "charge_-1": {"direction": ["[1 0 0]", null, "[0 1 0]"], "change_in_formation_energy_meV": [145, 0, -172], "mean_distance_from_Hf_to_its_4_nearest_N_Å": [2.033, 2.037, 2.042], "mean_distance_from_Li_to_its_4_nearest_N_Å": [2.013, 2.02, 2.028]}, "(+1/0)_above_the_valence_band_eV": [0.73, 0.704, 0.666], "(0/-1)_above_the_valence_band_eV": [1.326, 1.274, 1.228]}}, "run_times": ["HSE06 relaxation and search for lower states of the perfect supercell, in the DFT code (300 atoms): 30 s on one H100.", "HSE06 relaxation and search for lower states, in the DFT code, 3 runs (300 atoms): 36 to 39 s each on one H100.", "HSE06 relaxations and searches for lower states under strain of the perfect supercell, in the DFT code, 5 runs (300 atoms): 50 to 97 s each on one H200.", "HSE06 relaxations and searches for lower states under strain, in the DFT code, 3 runs (300 atoms): 221 to 235 s each on one H100.", "DD-r²SCAN relaxation and search for lower states of the perfect supercell, in the DFT code (300 atoms): 43 s on one H200.", "DD-r²SCAN relaxation and search for lower states, in the DFT code, 3 runs (300 atoms): 47 to 91 s each on one H100.", "r²SCAN relaxation and search for lower states of the perfect supercell, in the DFT code (300 atoms): 66 s on 16 vCPUs (AMD EPYC).", "r²SCAN relaxation and search for lower states, in the DFT code, 3 runs (300 atoms): 182 to 317 s each on 16 vCPUs (AMD EPYC 9755)."]}